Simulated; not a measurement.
{"formula": "ZnAl2B28", "space_group": "P1", "property": "band gap", "method": {"name": "HSE06, without phonons or spin–orbit coupling, but for the values that name the coupling", "program": "dft", "known_error": "In our tests on 150 semiconductors to which it gave 1 to 4 eV, HSE06 missed the measured gap by 0.3 eV on average, and was up to about 1 eV too narrow in ionic ones."}, "notes": ["Whether the gap is direct is left open, since the calculated cell is nearly 2 copies of a smaller one, whose bands it folds together."], "structure": {"cell": {"a": 7.149, "b": 7.157, "c": 10.94, "alpha": 102.21, "beta": 101.45, "gamma": 111.52}, "sites": [["Zn", "1a", -0.0017, -0.0049, -0.0004], ["Zn", "1a", 0.221, 0.5614, 0.3164], ["Al", "1a", 0.5534, 0.2108, 0.6353], ["Al", "1a", 0.5727, 0.4926, 0.9044], ["Al", "1a", 0.6101, 0.792, 0.1664], ["Al", "1a", 0.9356, 0.5506, 0.5933], ["B", "1a", 0.1855, 0.2798, 0.4456], ["B", "1a", 0.1862, 0.1252, 0.289], ["B", "1a", 0.1877, 0.7792, 0.9471], ["B", "1a", 0.1876, 0.6219, 0.7904], ["B", "1a", 0.2078, 0.1363, 0.5639], ["B", "1a", 0.2097, 0.383, 0.8153], ["B", "1a", 0.2108, 0.6326, 0.0647], ["B", "1a", 0.2161, 0.8916, 0.3153], ["B", "1a", 0.2249, 0.394, 0.9831], ["B", "1a", 0.2311, 0.9004, 0.4836], ["B", "1a", 0.3475, 0.14, 0.4394], ["B", "1a", 0.3441, 0.6355, 0.9437], ["B", "1a", 0.3553, 0.2991, 0.7248], ["B", "1a", 0.3578, 0.0451, 0.0406], ["B", "1a", 0.356, 0.6994, 0.6933], ["B", "1a", 0.3554, 0.7989, 0.2247], ["B", "1a", 0.3586, 0.2029, 0.1978], ["B", "1a", 0.3588, 0.5456, 0.5398], ["B", "1a", 0.393, 0.3113, 0.0667], ["B", "1a", 0.3991, 0.8162, 0.5673], ["B", "1a", 0.495, 0.0405, 0.1959], ["B", "1a", 0.499, 0.5384, 0.6934], ["B", "1a", 0.549, 0.2133, 0.9846], ["B", "1a", 0.5559, 0.6982, 0.3258], ["B", "1a", 0.552, 0.4642, 0.2344], ["B", "1a", 0.5529, 0.9631, 0.7365], ["B", "1a", 0.5551, 0.1981, 0.8238], ["B", "1a", 0.5577, 0.7201, 0.4864], ["B", "1a", 0.6171, 0.5483, 0.5658], ["B", "1a", 0.6192, 0.0471, 0.0656], ["B", "1a", 0.6185, 0.7934, 0.8147], ["B", "1a", 0.6225, 0.2942, 0.3152], ["B", "1a", 0.6236, 0.3122, 0.4754], ["B", "1a", 0.6195, 0.8115, 0.9761], ["B", "1a", 0.6756, 0.4692, 0.1083], ["B", "1a", 0.6812, 0.9744, 0.6068], ["B", "1a", 0.7767, 0.1959, 0.2339], ["B", "1a", 0.7803, 0.7021, 0.7341], ["B", "1a", 0.8166, 0.2142, 0.5729], ["B", "1a", 0.8137, 0.3061, 0.1024], ["B", "1a", 0.8159, 0.4635, 0.2597], ["B", "1a", 0.8145, 0.967, 0.7623], ["B", "1a", 0.8162, 0.8123, 0.6056], ["B", "1a", 0.82, 0.715, 0.0749], ["B", "1a", 0.8269, 0.3747, 0.8569], ["B", "1a", 0.8264, 0.874, 0.362], ["B", "1a", 0.9442, 0.1133, 0.3181], ["B", "1a", 0.9497, 0.6162, 0.8177], ["B", "1a", 0.9583, 0.1241, 0.4848], ["B", "1a", 0.9628, 0.6223, 0.9848], ["B", "1a", 0.962, 0.3723, 0.7379], ["B", "1a", 0.9657, 0.8775, 0.239], ["B", "1a", 0.9837, 0.3853, 0.0102], ["B", "1a", 0.9854, 0.2295, 0.8558], ["B", "1a", 0.9883, 0.7316, 0.3535], ["B", "1a", 0.9905, 0.8848, 0.5109]], "relaxed_in": "r²SCAN", "starting_structure": "a guess, made by putting other elements into another crystal's structure, and relaxing or resizing it with learned potentials"}, "values": {"band_gap_eV": 1.27, "gap_type": null, "least_direct_gap_eV": null, "band_gap_with_spin_orbit_eV": 1.27}, "ground_state": {"method": "r²SCAN", "program": "dft", "energy_above_hull_meV_per_atom": 0, "band_gap_eV": 0.83, "magnetic_order": "none"}, "notes_on_the_results": {"notes": ["Spin–orbit coupling doesn't change the gap in r²SCAN on this structure, and so is taken not to change HSE06's."]}, "run_times": {"this_property": ["HSE06 single point with band energies (62 atoms, 36 k-points, bands at 10 k-points): 93 s on 32 vCPUs (AMD EPYC).", "r²SCAN+SOC single point with band energies (62 atoms, 48 k-points, with a search for the band edges over many further k-points): 3.6 min on 16 vCPUs (AMD EPYC).", "Together these used 1.8 vCPU-hours.", "Of these, the runs added for a study of the band edges with spin–orbit coupling (methods run: r²SCAN+SOC) used 58 vCPU-minutes.", "A calculation may also rest on runs that weren't added for it."]}}